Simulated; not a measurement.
{"series": "Selective deposition: HfCp(NMe₂)₃ [(cyclopentadienyl)tris(dimethylamido)hafnium] on a layer of triazole [1,2,4-triazole] on each surface", "what_changes": "the surface", "about": "These values are gathered from the members' own records, and the series may have further members that aren't given here. A pair of members is compared in the methods that have both. The methods disagree on it if two put it in opposite orders, each by more than any stated margin, and it's otherwise too close to tell if one is within that margin. Signs are counted likewise. A percentage is null where the mean size is within the margin. Agreement between methods doesn't show that they're right.", "quantities": [{"quantity": "the whole precursor's adsorption energy on the full layer, in eV", "methods_and_checks": ["Plane-wave PAW DFT on slabs in the DFT code. Learned potentials proposed the structures, r²SCAN+rVV10 converged them, and any other method is a single point on those. Energies have no zero-point terms. Each member has the fastest of its searched reactions, by transition-state theory at 250 °C and 10 Pa, so the sort can change along the series. A product can fall back until its by-product leaves, or until a further step uses it up, which is assumed to take a second. An H atom that splits off an arriving molecule on a metal is assumed not to return. The layer is one packing in a small periodic cell, on an ideal slab, and a missing molecule repeats in every cell. A real layer has a range of gaps, and boundaries and dirt, and can spread aside to make room. A co-reactant can also change it, as by hydrolysing a silane's remaining ligands. So these numbers don't say whether a real film grows. No barrier in a layer has been checked against a measurement. Forty cases on layers were searched again, from another seed and with twice the effort. In r²SCAN+rVV10, 76 bound states moved by 0.06 eV on average (5% of the binding), and three were lower by 0.2 to 0.9 eV. 126 reactions' tops moved by 0.15 eV (13% of their mean distance from the gas's level): 12 were lower by 0.2 to 1.3 eV, and 14 higher by 0.2 to 1.0. So the fastest rate at 250 °C moved over a hundredfold on 17 of 75 faces. Both searches share their potentials and their rules for sites, and can miss the same path. These are calculated steps on ideal slabs, and no forecast of whether or where a film grows, even where the methods agree. A rule that we built on such steps called 22 of 50 published cases of selective deposition rightly (44%), where always saying “no selectivity” gets 25."], "members": [{"member": "amorphous HfO₂ with 6.7 OH per nm²", "r²SCAN+rVV10": -1.0, "rev-vdW-DF2": -0.8, "optB88-vdW": -1.18, "HSE06-D3(BJ)": -0.96, "ωB97M-V": -1.15}, {"member": "amorphous SiO₂ with 4.1 OH per nm²", "r²SCAN+rVV10": -0.91, "rev-vdW-DF2": -0.78, "optB88-vdW": -1.15, "HSE06-D3(BJ)": -0.89, "ωB97M-V": -1.03}, {"member": "bare Cu(111)", "r²SCAN+rVV10": -1.32, "rev-vdW-DF2": -1.19, "optB88-vdW": -1.56}, {"member": "bare Ru(0001)", "r²SCAN+rVV10": -0.98, "rev-vdW-DF2": -0.76, "optB88-vdW": -1.09}, {"member": "bare W(110)", "r²SCAN+rVV10": -1.21, "rev-vdW-DF2": -1.08, "optB88-vdW": -1.37}]}, {"quantity": "the energy of the fastest reaction's top on the full layer, from the reactants, in eV"}, {"quantity": "the whole precursor's adsorption energy on the layer with one molecule missing, in eV", "methods_and_checks": ["Plane-wave PAW DFT on slabs in the DFT code. Learned potentials proposed the structures, r²SCAN+rVV10 converged them, and any other method is a single point on those. Energies have no zero-point terms. Each member has the fastest of its searched reactions, by transition-state theory at 250 °C and 10 Pa, so the sort can change along the series. A product can fall back until its by-product leaves, or until a further step uses it up, which is assumed to take a second. An H atom that splits off an arriving molecule on a metal is assumed not to return. The layer is one packing in a small periodic cell, on an ideal slab, and a missing molecule repeats in every cell. A real layer has a range of gaps, and boundaries and dirt, and can spread aside to make room. A co-reactant can also change it, as by hydrolysing a silane's remaining ligands. So these numbers don't say whether a real film grows. No barrier in a layer has been checked against a measurement. Forty cases on layers were searched again, from another seed and with twice the effort. In r²SCAN+rVV10, 76 bound states moved by 0.06 eV on average (5% of the binding), and three were lower by 0.2 to 0.9 eV. 126 reactions' tops moved by 0.15 eV (13% of their mean distance from the gas's level): 12 were lower by 0.2 to 1.3 eV, and 14 higher by 0.2 to 1.0. So the fastest rate at 250 °C moved over a hundredfold on 17 of 75 faces. Both searches share their potentials and their rules for sites, and can miss the same path. These are calculated steps on ideal slabs, and no forecast of whether or where a film grows, even where the methods agree. A rule that we built on such steps called 22 of 50 published cases of selective deposition rightly (44%), where always saying “no selectivity” gets 25."], "members": [{"member": "amorphous HfO₂ with 6.7 OH per nm²", "r²SCAN+rVV10": -1.0, "rev-vdW-DF2": -0.87, "optB88-vdW": -1.22, "HSE06-D3(BJ)": -1.13, "ωB97M-V": -1.1}, {"member": "amorphous SiO₂ with 4.1 OH per nm²", "r²SCAN+rVV10": -0.93, "rev-vdW-DF2": -0.86, "optB88-vdW": -1.18, "HSE06-D3(BJ)": -0.98, "ωB97M-V": -1.04}, {"member": "bare Cu(111)", "r²SCAN+rVV10": -1.25, "rev-vdW-DF2": -1.13, "optB88-vdW": -1.46}, {"member": "bare Ru(0001)", "r²SCAN+rVV10": -1.34, "rev-vdW-DF2": -1.04, "optB88-vdW": -1.3}, {"member": "bare W(110)", "r²SCAN+rVV10": -2.44, "rev-vdW-DF2": -2.13, "optB88-vdW": -2.08}]}, {"quantity": "the energy of the fastest reaction's top on the layer with one molecule missing, from the reactants, in eV"}]}